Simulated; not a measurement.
{"material": "Fm-3m KBr(100) on Fm-3m SrSe(100)", "family": "junctions of semiconductors and insulators", "design": {"substrate": "SrSe", "film": "KBr", "fit": 1}, "method": "One abrupt interface between two stoichiometric slabs in vacuum, at 0 K, with the film strained to the substrate. Indices are on the axes of each space group's standard setting. Each crystal was relaxed beforehand in r²SCAN+rVV10 in VASP. The learned potential PET-MAD ranked its faces and endings, and with D3 chose the arrangement, and but for magnetic metals and some other magnets set the film's thinning and inner displacements and each slab's far face, which DFT holds as they are. r²SCAN+rVV10 in our DFT code (PAW, 480 eV, dipole correction) relaxed up to 6 Å on each side of the interface, and the same atoms of each slab alone, for up to three pairs of endings. The values are those of the pair with the highest work of separation less the cost of its two cuts, which is the potential's less what the bare slabs gain in DFT. Band edges are those of the unstrained bulk crystals in HSE06, plus any spin–orbit shift from r²SCAN in VASP, lined up by the atoms' potentials in each slab's middle, and followed to the interface along any field there.", "check_against_measurements": {"summary": "The valence offsets were compared with published measurements on 103 pairs, whatever face was measured, and the conduction offsets on 40, many of them derived from measured gaps. They were 0.91 and 0.93 eV off (root mean square). Half of the valence offsets were within 0.38 eV, but 19 missed by over 1 eV, and the worst by 3.9 eV. Sorted afterwards, those with a face that is said to be made neutral by a partly filled plane, or with a warning of a field, did no better than predicting no change, and those with a gap of over 6 eV were about 1.2 eV off. The work and the dipole are unchecked. About a fifth of the library was added after this comparison: most of its magnets, ordered alloys and semimetals, every crystal of over 24 atoms, and those with Pr, Nd or a noble gas.", "properties": {"valence offset": {"bar": "missed, with a mean error in a change of 0.92 eV, against a bar of 0.35 and 1.76 for predicting no change", "least_change_taken_as_resolved": "0.95 eV"}, "conduction offset": {"bar": "missed, with a mean error in a change of 0.70 eV, against a bar of 0.35 and 1.42 for predicting no change", "least_change_taken_as_resolved": "0.95 eV"}}}, "known_limit": "Our DFT code often warns that a k-mesh, which is shifted off Γ, lacks the crystal's symmetry. For 107 bulk crystals with that warning, the HSE06 gaps were within 0.1 eV of VASP's. Its effect on the slabs is untested.", "warnings": ["Nothing tests how far the two crystals would react in time, or whether this interface could be grown. Other faces, endings or oxygen contents can give very different values."], "substrate": {"formula": "SrSe", "space_group": "Fm-3m", "lattice_lengths_A": [6.251, 6.251, 6.251], "face": "(100)", "cells_in_the_ending": 1, "outer_planes_before_relaxing": "SrSe, SrSe at 3.1 Å", "on_the_relaxed_bare_face": "each element's outermost atom lies at a depth of 0.0 Å for Se and 0.1 Å for Sr", "hse06_gap_eV": 2.94, "r2scan_rvv10_gap_without_spin_orbit_coupling_eV": 2.6, "spin_orbit_coupling_included": true, "bare_ionisation_energy_eV": 4.92, "bare_electron_affinity_eV": 1.98}, "film": {"formula": "KBr", "space_group": "Fm-3m", "lattice_lengths_A": [6.545, 6.545, 6.545], "face": "(100)", "cells_in_the_ending": 1, "outer_planes_before_relaxing": "KBr, KBr at 3.3 Å", "on_the_relaxed_bare_face": "each element's outermost atom lies at a depth of 0.0 Å for Br and 0.0 Å for K", "note": "The lattice lengths are the unstrained crystal's, and the bare levels the strained film's.", "hse06_gap_eV": 5.52, "r2scan_rvv10_gap_without_spin_orbit_coupling_eV": 5.05, "spin_orbit_coupling_included": true, "bare_ionisation_energy_eV": 6.41, "bare_electron_affinity_eV": 0.89}, "fit": "1 cell of KBr(100) on 1 of SrSe(100), with [01-1] along [011], in 19.5 Å² and 24 atoms; the film is strained by −4.5% and −4.5% in the plane and +0.4% along its normal", "values": {"valence_offset_eV": -1.96, "conduction_offset_eV": 0.62, "work_of_separation_J_per_m2": 0.6, "shortest_distance_across_A": 3.21, "interface_dipole_eV": -0.47, "alignment": "straddling (type I), with the lower conduction edge in SrSe and the higher valence edge in SrSe"}, "standard_errors": {}, "definitions": {"valence_offset_eV": "The film's valence edge less the substrate's.", "conduction_offset_eV": "The film's conduction edge less the substrate's.", "work_of_separation_J_per_m2": "The energy to part the interface into two relaxed slabs, with the film still strained.", "shortest_distance_across_A": "The shortest distance between an atom of the substrate and one of the film.", "interface_dipole_eV": "How far joining raises the film's levels against the substrate's, from where a common vacuum level puts them."}, "search": ["the learned potential PET-MAD, with D3's dispersion, relaxed 32 placings, and has a work of separation of 0.61 J/m² for this one", "SrSe ends, before relaxing and in one cell of its face, in SrSe, SrSe at 3.1 Å", "KBr ends, before relaxing and in one cell of its face, in KBr, KBr at 3.3 Å"], "other_endings": [], "bonding": "shortest distance across 3.21 Å (K–Se, the film's atom first); contacts within 1.17 times their covalent radii and 0.7 Å of both atoms' shortest: K–Se 5.1 per nm² at 3.21 Å, Br–Sr 5.1 per nm² at 3.25 Å", "structure": {"cell_A": [[4.42, 0.0, 0.0], [0.0, 4.42, 0.0], [0.0, 0.0, 50.4]], "symbols": "Sr Se Sr Se Sr Se Sr Se Sr Se Sr Se K Br K Br K Br K Br K Br K Br", "substrate_atoms": 12, "positions_from_the_learned_potential_A": [[2.21, 2.21, 7.63], [0.0, 0.0, 7.55], [0.0, 0.0, 10.67], [2.21, 2.21, 10.69], [2.21, 2.21, 13.8], [0.0, 0.0, 13.8], [0.0, 0.0, 16.93], [2.21, 2.21, 16.93], [2.21, 2.2, 20.06], [0.0, 4.41, 20.04], [0.01, 4.41, 23.15], [2.21, 2.2, 23.16], [0.03, 4.36, 42.83], [2.24, 2.15, 42.85], [2.25, 2.15, 39.55], [0.04, 4.36, 39.54], [0.03, 4.36, 36.26], [2.24, 2.14, 36.26], [2.24, 2.14, 32.97], [0.03, 4.36, 32.97], [0.02, 4.38, 29.71], [2.23, 2.17, 29.64], [2.23, 2.2, 26.41], [0.02, 4.41, 26.34]], "relaxed_positions_A": [[2.21, 2.21, 7.63], [0.0, 0.0, 7.55], [0.0, 0.0, 10.67], [2.21, 2.21, 10.69], [2.21, 2.21, 13.8], [0.0, 0.0, 13.8], [0.0, 0.0, 16.93], [2.21, 2.21, 16.93], [2.21, 2.21, 20.05], [0.0, 4.42, 20.05], [0.0, 4.42, 23.13], [2.21, 2.21, 23.17], [0.02, 4.37, 42.83], [2.23, 2.16, 42.86], [2.24, 2.17, 39.56], [0.03, 4.38, 39.55], [0.02, 4.37, 36.26], [2.23, 2.16, 36.26], [2.23, 2.16, 32.98], [0.02, 4.37, 32.98], [0.01, 4.39, 29.67], [2.22, 2.18, 29.7], [2.22, 2.2, 26.38], [0.01, 4.41, 26.39]], "largest_force_eV_per_A": 0.079}, "notes_on_the_results": {"warnings": ["In the slab of KBr, the elements' potentials have shifted from the bulk's by amounts that differ by 0.25 eV, and their mean places its edges."]}, "run_times": ["structure search with the learned potential PET-MAD and D3 (24 atoms): 61 s on 16 vCPUs (AMD EPYC).", "r²SCAN+rVV10 potentials and edges of a bulk crystal in our DFT code, 2 runs (2 atoms): 4 to 7 s each on 16 vCPUs (AMD EPYC, Intel Xeon).", "HSE06 band edges of a bulk crystal in our DFT code, 2 runs (2 atoms): 6 to 13 s each on 16 vCPUs (AMD EPYC, Intel Xeon).", "r²SCAN+rVV10 relaxation of a slab in our DFT code, 3 runs (12 to 24 atoms): 13 to 32 s each on 16 vCPUs (AMD EPYC, Intel Xeon).", "r²SCAN+rVV10 single point of a slab in our DFT code, 3 runs (12 to 24 atoms): 7 to 35 s each on 16 vCPUs (AMD EPYC, Intel Xeon)."]}